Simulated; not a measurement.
{"material": "amorphous Sb₁₅Ge₉Se₇₆", "family": "chalcogenide glasses", "design": {"Ge": 9, "As": 0, "Sb": 15, "Si": 0, "Ga": 0, "chalcogens": {"Se": 100}}, "nominal_atomic_percent": {"Sb": 15, "Ge": 9, "Se": 76.0}, "method": "One small cell of this glass. Two learned potentials were used, both NEPs fitted to r²SCAN-D3. The second is the first, fitted further with 1,739 structures of Sb with S, Se or Te. The second quenched this cell from the melt, at the density of its own larger glasses. The first's quench, which is also among the runs, only gave the glass's own record its density. r²SCAN-D3 in the DFT code relaxed the atoms without spin, with the volume held, and HSE06 was run on the result. A gap lies between a cell's highest filled and lowest empty levels at Γ. The gap without tail states leaves about four orbitals per hundred atoms out of each band. The formation energy is from the elements' crystals, with no correction. The quench is many orders of magnitude faster than any real melt's, and the glass has no hydrogen or pores, so a deposited film may be denser or lighter. This composition may crystallise or unmix when it is really melted. The potentials' structures are approximate, which can leave the gaps a little too narrow, and the second's haven't been compared with measurements.", "check_against_measurements": "None of these values has been checked against measurements.", "atoms_in_the_cell": {"Ge": 8, "Sb": 12, "Se": 62}, "shows_crystalline_order": false, "formation_energy_ev_per_atom": -0.09, "r2scan_gap_ev": null, "r2scan_gap_without_tail_states_ev": 1.657, "hse06_gap_ev": null, "hse06_gap_without_tail_states_ev": 2.193, "relaxation": {"converged": true, "largest_force_left_ev_per_angstrom": 0.039}, "structure_from_the_learned_potential": {"cubic_cell_side_angstrom": 13.802, "positions_angstrom": {"Ge": [[10.934, 1.662, 5.357], [8.538, 7.111, 11.667], [1.901, 7.715, 9.624], [5.192, 11.233, 5.369], [7.401, 5.591, 8.643], [7.429, 4.214, 5.47], [12.467, 12.496, 6.315], [12.949, 1.166, 8.868]], "Sb": [[1.088, 5.159, 7.255], [3.37, 12.552, 2.172], [12.554, 7.844, 8.868], [1.528, 1.296, 5.529], [10.672, 3.827, 13.489], [10.539, 4.132, 9.187], [3.702, 11.627, 12.381], [0.866, 0.464, 12.797], [3.257, 2.024, 10.149], [2.624, 6.586, 13.298], [11.72, 9.234, 0.3], [12.434, 11.395, 10.76]], "Se": [[5.803, 5.062, 6.974], [13.348, 9.37, 12.129], [5.897, 11.265, 0.078], [8.547, 10.308, 4.408], [11.318, 2.094, 10.565], [11.303, 13.193, 8.266], [3.64, 11.517, 8.501], [7.417, 2.929, 2.137], [11.829, 10.185, 6.082], [7.838, 13.655, 11.525], [10.525, 3.21, 3.569], [3.033, 6.821, 7.77], [4.039, 1.068, 4.504], [9.602, 5.107, 5.872], [9.538, 10.637, 6.512], [4.984, 9.613, 8.606], [10.939, 1.985, 1.621], [11.388, 12.9, 12.698], [8.984, 9.45, 12.209], [7.26, 1.831, 5.447], [12.629, 6.751, 2.849], [0.919, 12.623, 10.579], [3.328, 8.257, 11.441], [4.122, 4.51, 10.311], [2.67, 2.579, 7.615], [1.083, 2.655, 11.365], [1.01, 12.802, 6.713], [10.613, 6.011, 11.115], [8.057, 3.595, 9.7], [0.835, 1.706, 1.555], [13.635, 4.808, 1.976], [0.706, 9.588, 8.727], [4.256, 7.974, 1.0], [9.755, 5.887, 1.022], [7.71, 6.037, 13.647], [4.347, 6.884, 3.072], [9.139, 6.79, 7.508], [12.574, 2.663, 6.768], [2.128, 10.942, 0.503], [9.082, 1.211, 6.786], [1.96, 5.015, 4.745], [11.827, 11.781, 0.908], [5.695, 9.144, 6.414], [13.785, 8.49, 1.785], [13.112, 4.83, 13.51], [3.836, 2.881, 2.982], [4.362, 4.706, 12.621], [3.497, 0.373, 13.025], [6.902, 4.932, 3.246], [7.061, 12.108, 4.135], [8.941, 10.405, 10.068], [3.264, 10.758, 4.078], [11.637, 13.47, 4.31], [4.763, 12.932, 6.994], [7.074, 11.873, 10.262], [7.026, 13.302, 13.716], [5.326, 2.317, 1.286], [2.326, 7.259, 4.252], [6.664, 7.189, 10.213], [12.979, 6.84, 6.537], [0.223, 6.138, 10.265], [0.938, 13.512, 2.703]]}}, "structure_relaxed_by_dft": {"cubic_cell_side_angstrom": 13.802, "positions_angstrom": {"Ge": [[11.043, 1.721, 5.415], [8.408, 6.984, 11.435], [1.993, 7.735, 9.841], [5.729, 11.177, 5.093], [7.274, 5.407, 8.396], [7.47, 4.197, 5.114], [12.405, 12.602, 6.609], [12.901, 1.222, 9.205]], "Sb": [[0.876, 5.29, 7.607], [3.907, 12.413, 1.773], [12.508, 8.166, 9.207], [1.073, 1.485, 5.875], [10.463, 4.021, 13.595], [10.396, 4.081, 9.178], [3.35, 11.589, 12.144], [0.847, 0.666, 12.836], [3.133, 1.798, 9.937], [2.859, 5.945, 13.097], [11.597, 9.873, 0.769], [12.416, 11.378, 10.986]], "Se": [[5.773, 4.975, 6.615], [13.189, 9.501, 12.567], [5.791, 11.139, 13.36], [9.04, 10.054, 4.111], [11.225, 2.251, 10.791], [11.105, 13.43, 8.39], [3.807, 11.342, 7.867], [6.723, 2.914, 1.78], [12.159, 10.247, 6.323], [7.625, 13.689, 11.234], [10.941, 3.392, 3.727], [2.966, 6.818, 7.902], [3.771, 0.68, 4.464], [9.601, 5.169, 5.652], [9.821, 10.024, 6.331], [5.354, 9.649, 8.338], [10.266, 2.251, 1.77], [11.117, 12.849, 12.778], [8.903, 9.238, 12.089], [7.571, 1.816, 4.926], [12.289, 6.88, 2.785], [0.814, 12.792, 10.765], [3.497, 8.049, 11.649], [4.344, 4.124, 10.13], [2.724, 2.711, 7.483], [1.205, 2.783, 11.341], [0.928, 12.971, 7.023], [10.56, 6.078, 10.948], [7.923, 3.472, 9.57], [1.098, 1.772, 1.944], [13.59, 5.138, 1.937], [0.91, 9.717, 9.124], [4.048, 7.359, 1.167], [9.743, 6.325, 0.814], [7.678, 5.999, 13.462], [4.056, 6.397, 3.29], [9.036, 6.641, 7.453], [12.665, 2.718, 6.918], [2.19, 10.913, 0.542], [9.067, 1.266, 6.663], [1.124, 5.037, 4.977], [12.203, 12.39, 1.004], [5.975, 9.025, 6.144], [13.35, 8.964, 2.456], [13.009, 4.582, 13.527], [3.689, 2.873, 3.783], [4.839, 4.344, 12.408], [3.466, 0.309, 12.879], [7.075, 4.944, 2.875], [7.698, 11.962, 3.928], [9.108, 10.395, 10.071], [3.823, 10.692, 3.773], [11.926, 13.552, 4.469], [5.357, 12.788, 6.829], [7.191, 11.807, 9.996], [7.035, 13.081, 13.518], [4.359, 2.823, 1.532], [2.038, 7.097, 4.315], [6.545, 7.038, 9.954], [12.755, 6.981, 6.959], [0.147, 6.437, 10.574], [1.72, 13.655, 2.962]]}}, "notes_on_the_results": {"why_null": "Values of r2scan_gap_ev and hse06_gap_ev that aren't known to be sound are left out."}, "run_times": ["the first learned potential's quench at 0.5 K/ps in LAMMPS, 4 melts to a run, 4 runs (400 atoms): 6,151 to 6,422 s each on 4 vCPUs (AMD EPYC).", "the second learned potential's quench at 0.5 K/ps in LAMMPS, 16 melts to a run: 7,215 s on 16 vCPUs (AMD EPYC).", "the second learned potential's quench of small cells in LAMMPS, 6 cells to a run: 109 s on 8 vCPUs (Intel Xeon).", "r²SCAN-D3 relaxation of the atoms in the DFT code, 6 cells to a run: 321 s on 16 vCPUs (AMD EPYC).", "HSE06 single point, 6 cells to a run: 295 s on 16 vCPUs (Intel Xeon).", "r²SCAN-D3 single point, 6 cells to a run: 85 s on 16 vCPUs (Intel Xeon)."]}